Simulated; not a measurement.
{"title": "Ordered monolayers of R–PO(OH)₂ (R = octadecyl) on bare anatase TiO₂(101)", "method": "Plane-wave PAW DFT in VASP 6.6.1, at 0 K with no vibrations. rev-vdW-DF2 relaxed the structures, and r²SCAN+rVV10, optB88-vdW and BEEF-vdW are single points on those. The three vdW-DFs use VASP's recommended PAW datasets at 500 eV, and r²SCAN+rVV10 harder ones at 600 eV. The single points have real-space projectors, a dipole correction and on a metal a finer mesh of k-points than the relaxations. Smearing is Gaussian, of 0.15 eV on a metal and otherwise 0.03, and energies are extrapolated to none. At each density, rigid molecules with extended chains were packed from random starts, the learned potential PET-MAD-S with D3 relaxed and varied the best of those, and DFT relaxed the lowest few. The free molecule is the lowest of up to four conformers, with its chain extended. A second search on the potential began from the lowest arrangements of the heads and their protons that it had found with ethyl tails.", "known_errors": "This kind of calculation missed our marks against measured monolayers, each of which was compared at its measured density, or else at the one with the lowest energy per molecule. For 33 layers the change of work function was off by 0.5 to 0.6 eV (69 to 87%, by the functional), mostly too negative, which is about as poor as guessing one value. Only 8 of those were measured from a clean face, and there rev-vdW-DF2 was off by 0.4 eV (56%). The tilts of 22 were off by 23° (109%), mostly too large. The thicknesses of 13 were off by 18%, and the densities of 18 by 19%, both mostly too small. The energies are unchecked. A second, harder search of 55 random layers found a packing over 0.1 eV lower for 3 of them, by up to 0.3 eV (16%). It moved their changes of work function, which depend strongly on the packing, by about 0.14 eV (12%) on average, and by up to 1.6 eV. Finer k-points moved 16 layers' energies by at most 0.02 eV (0.3% on average). The layer is a perfect crystal with at most three molecules in its cell, on a flat face. So small a cell can space the heads unevenly, which overstates a layer's crowding. A real layer has disordered chains, domains and pinholes, and may rebuild the face, as thiolates do on Cu, Ag and Au by binding adatoms. The search started from the stated form of the head, with acidic protons free to move, so another form may be lower. No barrier to forming the layer, or to its falling apart, was calculated. The energies leave out the entropy that a gas loses on binding, and any solvent, so they don't by themselves say which density forms. ", "face": {"name": "bare anatase TiO₂(101)", "made": "The slab was cut from the bulk crystal, with 4 corrugated layers, of which the lowest is held. Its back is bare and relaxed. It keeps the lattice constants of r²SCAN+rVV10, and was relaxed again in each layer's own cell."}, "molecule": {"formula": "C₁₈H₃₉O₃P", "smiles": "OP(=O)(O)CCCCCCCCCCCCCCCCCC", "R": "octadecyl"}, "equation": "R–PO(OH)₂ → RPO₃H* + H*", "notation": "* marks what is on the face, and a negative energy is downhill from the clean face and the gas. The H* is on one of the face's anions. A tilt is from the face's normal, and the thickness runs from the clean face's highest atom to each molecule's highest, both other than H, and is averaged over the cell's molecules. The change of work function is that of the vacuum level over the face, against that under the slab. It leaves out band bending.", "layers": [{"molecules_per_nm²": 5.17, "area_per_molecule_Å²": 19.3, "molecules_in_the_cell": 2, "k_points": "3×3", "energy_of_the_equation_per_molecule_eV": {"rev-vdW-DF2": -3.35, "r²SCAN+rVV10": -3.57, "optB88-vdW": -4.13, "BEEF-vdW": -2.36}, "energy_per_area_in_rev-vdW-DF2_eV_per_nm²": -17.3, "change_of_work_function_eV": {"rev-vdW-DF2": -1.45, "r²SCAN+rVV10": -1.42, "optB88-vdW": -1.45, "BEEF-vdW": -1.4}, "tilt_of_each_tail_degrees": [26, 27], "thickness_Å": 23.4, "gauche_bonds_within_the_cell's_tails": 0, "each_molecule's_bonds_to_the_face_Å": ["O–Ti 2.01", "O–Ti 2.12"], "packings_relaxed_with_the_potential": 479, "DFT's_other_packings_above_it_eV_per_molecule": [0.03, 0.31], "notes_on_the_results": {"doubts": ["Protons moved as it relaxed. In each cell the molecules have given 1 to the face, where by the equation they give 2. The values are of the relaxed structure."]}}, {"molecules_per_nm²": 3.45, "area_per_molecule_Å²": 29.0, "molecules_in_the_cell": 2, "k_points": "2×3", "energy_of_the_equation_per_molecule_eV": {"rev-vdW-DF2": -3.59, "r²SCAN+rVV10": -3.81, "optB88-vdW": -4.36, "BEEF-vdW": -2.86}, "energy_per_area_in_rev-vdW-DF2_eV_per_nm²": -12.4, "change_of_work_function_eV": {"rev-vdW-DF2": -1.32, "r²SCAN+rVV10": -1.28, "optB88-vdW": -1.32, "BEEF-vdW": -1.24}, "tilt_of_each_tail_degrees": [53, 52], "thickness_Å": 16.7, "gauche_bonds_within_the_cell's_tails": 0, "each_molecule's_bonds_to_the_face_Å": ["O–Ti 1.94", "O–Ti 2.01, O–Ti 2.05"], "packings_relaxed_with_the_potential": 480, "DFT's_other_packings_above_it_eV_per_molecule": [0.01, 0.09]}, {"molecules_per_nm²": 2.58, "area_per_molecule_Å²": 38.7, "molecules_in_the_cell": 1, "k_points": "3×3", "energy_of_the_equation_per_molecule_eV": {"rev-vdW-DF2": -3.66, "r²SCAN+rVV10": -3.95, "optB88-vdW": -4.43, "BEEF-vdW": -2.9}, "energy_per_area_in_rev-vdW-DF2_eV_per_nm²": -9.4, "change_of_work_function_eV": {"rev-vdW-DF2": -1.35, "r²SCAN+rVV10": -1.33, "optB88-vdW": -1.34, "BEEF-vdW": -1.29}, "tilt_of_each_tail_degrees": [63], "thickness_Å": 12.7, "gauche_bonds_within_the_cell's_tails": 0, "each_molecule's_bonds_to_the_face_Å": ["O–Ti 2.01, O–Ti 2.06"], "packings_relaxed_with_the_potential": 236, "DFT's_other_packings_above_it_eV_per_molecule": [0.11, 0.12]}], "between_the_densities": {"molecules_per_nm²_with_the_lowest_energy_per_molecule": {"rev-vdW-DF2": 2.58, "r²SCAN+rVV10": 2.58, "optB88-vdW": 2.58, "BEEF-vdW": 2.58}, "one_density_is_within_0.05_eV_of_the_lowest_in_every_method": true, "energy_of_each_added_molecule_eV": {"from 2.58 to 3.45 per nm²": {"rev-vdW-DF2": -3.4, "r²SCAN+rVV10": -3.4, "optB88-vdW": -4.1, "BEEF-vdW": -2.7}, "from 3.45 to 5.17 per nm²": {"rev-vdW-DF2": -2.9, "r²SCAN+rVV10": -3.1, "optB88-vdW": -3.7, "BEEF-vdW": -1.4}}, "note": "An added molecule's energy is a small difference between two layers, which magnifies their errors several times."}, "structure_of_one_layer": {"molecules_per_nm²": 5.17, "cell_Å": [[1.888, 5.124, 0.0], [-7.55, 0.0, 0.0], [0.0, 0.0, 60.0]], "atoms_Å": ["O -3.78 1.53 1.00 held", "Ti -3.78 3.12 1.88 held", "O -5.66 3.63 1.66 held", "O -3.78 5.08 2.40 held", "Ti -3.78 0.34 2.41 held", "O -3.78 2.17 3.38 held", "O -5.67 5.03 4.48", "Ti 0.00 1.65 5.33", "O -5.66 2.07 5.39", "O -0.00 3.56 5.99", "Ti -5.66 3.93 6.07", "O 0.00 0.63 6.89", "O -5.65 3.55 8.04", "Ti 0.00 0.22 8.83", "O -5.66 0.62 8.94", "O 0.00 2.11 9.52", "Ti -5.66 2.49 9.67", "O -5.68 4.31 10.42", "O -5.70 2.12 11.59", "Ti -5.63 3.95 12.38", "O 0.02 4.38 12.51", "O 0.01 0.69 13.23", "Ti -5.66 1.15 13.25", "O -5.61 2.88 13.94", "O -0.00 1.53 1.00 held", "Ti -0.00 3.12 1.88 held", "O -1.89 3.63 1.66 held", "O -0.00 5.08 2.40 held", "Ti -0.00 0.34 2.41 held", "O -0.00 2.17 3.38 held", "O -1.89 5.03 4.48", "Ti -3.78 1.65 5.32", "O -1.89 2.07 5.39", "O -3.78 3.56 5.98", "Ti -1.89 3.93 6.07", "O -3.78 0.63 6.89", "O -1.90 3.55 8.04", "Ti -3.78 0.24 8.81", "O -1.89 0.63 8.92", "O -3.77 2.10 9.56", "Ti -1.88 2.48 9.65", "O -1.84 4.31 10.41", "O -1.86 2.13 11.62", "Ti -1.88 4.03 12.32", "O -3.77 4.37 12.41", "O -3.76 0.73 13.04", "Ti -1.87 1.12 13.21", "O -1.87 2.93 13.96", "O -4.09 1.83 16.64", "P -5.34 0.86 16.54", "O -5.45 0.38 15.10", "O -6.55 1.65 17.10", "C -5.14 -0.50 17.69", "C -5.18 -0.11 19.18", "C -5.07 -1.37 20.05", "C -5.13 -1.10 21.56", "C -5.03 -2.39 22.38", "C -5.09 -2.18 23.89", "C -4.99 -3.49 24.67", "C -5.07 -3.32 26.19", "C -4.96 -4.65 26.94", "C -5.05 -4.51 28.46", "C -4.95 -5.84 29.20", "C -5.03 -5.70 30.72", "C -4.94 -7.04 31.46", "C -5.03 -6.91 32.98", "C -4.94 -8.25 33.71", "C -5.02 -8.12 35.24", "C -4.94 -9.47 35.96", "C -4.99 -9.35 37.48", "H -7.17 2.30 16.57", "H -5.95 -1.20 17.46", "H -4.20 -1.02 17.43", "H -4.37 0.59 19.43", "H -6.13 0.42 19.40", "H -5.88 -2.07 19.77", "H -4.13 -1.90 19.81", "H -4.32 -0.41 21.85", "H -6.08 -0.58 21.80", "H -5.84 -3.08 22.07", "H -4.08 -2.90 22.12", "H -4.28 -1.50 24.21", "H -6.04 -1.67 24.16", "H -4.04 -4.00 24.41", "H -5.79 -4.17 24.34", "H -6.01 -2.82 26.46", "H -4.26 -2.65 26.53", "H -4.01 -5.15 26.68", "H -5.77 -5.33 26.60", "H -4.24 -3.83 28.81", "H -6.00 -4.01 28.73", "H -5.75 -6.51 28.85", "H -4.00 -6.34 28.94", "H -5.98 -5.20 30.99", "H -4.23 -5.03 31.08", "H -3.99 -7.54 31.19", "H -5.75 -7.71 31.11", "H -4.21 -6.24 33.34", "H -5.97 -6.40 33.25", "H -5.75 -8.91 33.36", "H -4.00 -8.76 33.44", "H -5.96 -7.61 35.51", "H -4.21 -7.47 35.59", "H -5.77 -10.12 35.61", "H -4.01 -9.98 35.65", "H -4.15 -8.74 37.85", "H -5.93 -8.87 37.81", "H -4.93 -10.33 37.97", "O 1.77 4.31 16.03", "P 0.26 4.68 16.24", "O -0.57 3.39 16.12", "O -0.20 5.78 15.26", "C 0.23 5.28 17.95", "C 0.50 4.14 18.93", "C 0.47 4.54 20.41", "C 0.62 3.29 21.29", "C 0.56 3.53 22.79", "C 0.67 2.23 23.58", "C 0.59 2.39 25.10", "C 0.69 1.06 25.84", "C 0.61 1.20 27.36", "C 0.71 -0.14 28.09", "C 0.62 -0.00 29.61", "C 0.72 -1.34 30.35", "C 0.63 -1.20 31.87", "C 0.73 -2.54 32.61", "C 0.64 -2.38 34.13", "C 0.72 -3.71 34.89", "C 0.65 -3.54 36.41", "C 0.68 -4.87 37.16", "H -1.44 6.66 16.04", "H 0.99 6.07 18.03", "H -0.75 5.75 18.14", "H -0.24 3.34 18.77", "H 1.48 3.68 18.70", "H 1.28 5.26 20.63", "H -0.48 5.05 20.65", "H -0.17 2.57 21.01", "H 1.58 2.79 21.04", "H 1.38 4.22 23.10", "H -0.38 4.05 23.05", "H -0.14 1.55 23.25", "H 1.61 1.72 23.31", "H -0.36 2.90 25.37", "H 1.40 3.07 25.44", "H 1.64 0.56 25.57", "H -0.12 0.39 25.49", "H -0.34 1.70 27.63", "H 1.42 1.87 27.71", "H -0.10 -0.81 27.74", "H 1.66 -0.64 27.82", "H 1.43 0.67 29.97", "H -0.33 0.50 29.89", "H 1.67 -1.84 30.08", "H -0.09 -2.01 30.00", "H -0.31 -0.70 32.14", "H 1.44 -0.53 32.22", "H -0.09 -3.21 32.26", "H 1.67 -3.04 32.34", "H 1.46 -1.72 34.48", "H -0.30 -1.87 34.39", "H 1.66 -4.23 34.62", "H -0.10 -4.37 34.55", "H 1.48 -2.90 36.74", "H -0.28 -2.99 36.67", "H -0.17 -5.51 36.88", "H 1.61 -5.43 36.94", "H 0.64 -4.72 38.25", "H -5.60 3.73 15.20", "H -1.41 3.15 14.84"]}, "run_times": ["rev-vdW-DF2 relaxation of a molecule in VASP, with the learned potential PET-MAD-S choosing the steps, 3 runs (61 atoms): 573 to 789 s each on 32 vCPUs (AMD EPYC).", "single points of a molecule in VASP, in rev-vdW-DF2, optB88-vdW, BEEF-vdW (61 atoms): 480 s on 32 vCPUs (AMD EPYC).", "single points of a molecule in VASP, in r²SCAN+rVV10 (61 atoms): 666 s on 32 vCPUs (Intel Xeon).", "search over packings with the learned potential PET-MAD-S and D3, 20 runs (74 to 194 atoms): 866 to 3,622 s each on 32 vCPUs (AMD EPYC, Intel Xeon).", "rev-vdW-DF2 relaxation in VASP, with the learned potential PET-MAD-S choosing the steps, 12 runs (72 to 194 atoms): 1,145 to 2,977 s each on 32 vCPUs (AMD EPYC, Intel Xeon).", "rev-vdW-DF2 relaxation in VASP, with the learned potential PET-MAD-S choosing the steps, 3 runs (48 atoms): 1,076 to 1,511 s each on 16 vCPUs (AMD EPYC).", "single points in VASP, in rev-vdW-DF2, optB88-vdW, BEEF-vdW, 4 runs (72 to 194 atoms): 854 to 1,949 s each on 32 vCPUs (AMD EPYC, Intel Xeon).", "single points in VASP, in r²SCAN+rVV10, 5 runs (48 to 194 atoms): 1,121 to 4,242 s each on 32 vCPUs (AMD EPYC, Intel Xeon).", "single points in VASP, in rev-vdW-DF2, with spin, 3 runs (109 to 194 atoms): 1,398 to 1,582 s each on 32 vCPUs (AMD EPYC).", "single points in VASP, in rev-vdW-DF2, optB88-vdW, BEEF-vdW (48 atoms): 1,256 s on 16 vCPUs (AMD EPYC).", "search over packings with the learned potential PET-MAD-S and D3, 10 runs (61 to 109 atoms): 234 to 1,155 s each on 16 vCPUs (AMD EPYC, Intel Xeon)."]}